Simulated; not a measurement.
{"reaction": "Ru(C2H5)Cp(CO)2 + NH2 → Ru(C2H4)Cp(CO)2 + NH3", "what": "Abstraction in the gas: NH2 takes H from C.", "abbreviations": {"Cp": "cyclopentadienyl, C5H5"}, "about": "One reaction of two uncharged molecules in the gas. The first is a precursor for atomic layer or chemical vapour deposition, a fragment of one or the product of its earlier exchanges, and the other a co-reactant, etchant, by-product or radical that it may meet. Such reactions run where doses overlap, and are only analogues of those on a surface. The reaction was listed by rule, so the same pair may react faster in another way, and its molecules may never have been made. Each is taken as a monomer, though some, such as BH3 and many of Al's, dimerise. Formulas show which atoms are joined, and no multiple bonds.", "method": {"program": "PySCF 2.15.1, in Gaussian basis sets with density fitting. Elements beyond Kr have scalar-relativistic core potentials, and lighter ones no relativity.", "search": "The learned potential OrbMol-v2 searched each molecule's shapes, conformers and spins. It sought the path from random guesses with the bonds half made, and by drawing the free molecules together, and followed each saddle down on both sides. Isomers of one complex are taken to interconvert freely.", "structures": "The lowest few forms of each molecule and the lowest path's saddles were relaxed in ωB97X-D3(BJ), in def2-TZVP with def2-SVP on C and H. So were that path's intermediates, and the reactants' complex and the deepest one where the potential binds them by over 34 kJ/mol, in one whole spin. That functional also gave the harmonic vibrations (by finite differences), the dipoles, the Mayer bond orders and the Hirshfeld charges, whose free atoms are spherical, spin-restricted Hartree–Fock ones.", "energies": "Single points on those structures in def2-TZVPD, with no counterpoise correction. ωB97M-V is the main method, and each molecule has the spin that is lowest in it. Open shells are unrestricted, and so is a singlet saddle, pair's complex or molecule with a partly filled d shell, where ωB97X-D3(BJ) finds that lower. Those states were tested for stability only in that functional, from which the others start. The d⁰ molecules of Cr, Ru and Os were tested too, unless a doubt says otherwise, but are taken as open shells only where all four functionals prefer that by 8 kJ/mol or more, since exact exchange favours it. Other singlet molecules are restricted and untested. r²SCAN has no exact exchange, and usually puts barriers too low. Spin–orbit coupling is left out, but for the levels of free O, OH and halogen atoms, which are from separate first-order PBE0 runs in our DFT code.", "thermal_terms": "Ideal gases at 1 bar, of rigid rotors with unscaled harmonic vibrations, each in one conformer. The entropy of modes under about 100 cm⁻¹ is damped by Grimme's formula. All the methods share these terms.", "rates": "Transition-state theory from the free reactants over each saddle, with Eckart's tunnelling. That is in series with their meeting, as hard spheres 5 Å across, and with the products' parting, by detailed balance with such a meeting (or for a single product, with its falling apart at kT/h). They're forward rates, in the limit of high pressure, with any complex in a steady state. An error of 10 kJ/mol changes one eightfold at 300 °C. The shared entropies' error can be tenfold too, and isn't in the spread."}, "known_errors": ["Against measurements on small molecules, ωB97M-V missed three of our five marks. Its reaction enthalpies are off by 7 kJ/mol on average (8%) in 27 cases with no transition metal, which passed, and by 20 (24%) in 14 with one, which missed. Its 16 rates of abstraction are off threefold on average, which passed. Its 12 other rates are off twentyfold, and their changes between like cases by 106%, which missed. The worst are its only two of transition metals: Ti(NMe2)4 with NH3 is ten million times too slow, for no known reason, and Fe(CO)4 with H2, which changes spin, 20,000 times too fast. Its 20 activation energies are off by 7 kJ/mol (42%), which missed. In that order CCSD(T), which lacks that Ti case, is off by 6%, 16%, elevenfold, eightfold and 21%. Four more cases have no calculated rate. Nearly all the rates are of silanes and germanes, and none is of Mo, W, Ru, Rh or Ir, nor of an exchange between centres, a silylation, an addition to an oxo or a transfer of O.", "In 47 random cases with a rate, most of them small, a separate search from other random starts gave one over ten times higher in 1 (2%), by 300,000 times, and over ten times lower in 2.", "DFT refines only the potential's lowest saddle for a stage, unless that fails. "], "molecules": {"Ru(C2H5)Cp(CO)2": {"spin": "singlet", "reacting_bonds": ["C–H 1.10 Å, order 0.97"], "charges_e": ["Ru +0.33", "C -0.14"], "dipole_D": 2.94, "symmetry_number": 1}, "NH2": {"spin": "doublet", "dipole_D": 1.95, "symmetry_number": 2}, "Ru(C2H4)Cp(CO)2": {"spin": "doublet", "charges_e": ["Ru +0.32"], "dipole_D": 2.75, "symmetry_number": 1}, "NH3": {"spin": "singlet", "reacting_bonds": ["N–H 1.01 Å, order 1.00"], "charges_e": ["N -0.33"], "dipole_D": 1.7, "symmetry_number": 3}}, "reaction_enthalpy_at_298_K_kJ_mol": {"ωB97M-V": -64.2, "PW6B95-D3(BJ)": -72.5, "PBE0-D3(BJ)": -67.2, "r²SCAN-D4": -70.7, "range": "8.3 kJ/mol, 12% of their mean size", "signs": "agree"}, "of_which_zero_point_kJ_mol": 1.0, "reaction_entropy_at_298_K_J_mol_K": 10.5, "ωB97M-V_reaction_free_energy_at_1_bar_kJ_mol": {"100 °C": -68.1, "200 °C": -69.3, "300 °C": -70.7, "400 °C": -72.0}, "paths": [{"whole_spin": "doublet", "tries": 224, "path": "The lowest found. A lower one may exist.", "stages": [{"saddle_between": "the reactants' complex and the products' complex, by descents on the potential, whose saddle is like this one", "imaginary_mode_cm-1": "1622i", "enthalpy_over_the_free_reactants_at_298_K_kJ_mol": {"ωB97M-V": 23.8, "PW6B95-D3(BJ)": 12.1, "PBE0-D3(BJ)": 5.4, "r²SCAN-D4": -2.2, "range": "26.0 kJ/mol, 239% of their mean size", "signs": "differ"}, "of_which_zero_point_kJ_mol": -3.1, "entropy_at_298_K_J_mol_K": -137.5, "parting": ["C–H 1.27 Å, order 0.62"], "forming": ["N–H 1.35 Å, order 0.46"], "charge_on_the_first_reactants_atoms_e": 0.09, "spin_on_them": 0.44, "structure_Å": "Ru 0.00 0.00 0.00; C 2.03 -0.59 -0.36; H 2.65 0.28 -0.65; H 2.42 -0.94 0.61; C 2.13 -1.66 -1.40; H 1.56 -2.58 -1.18; H 1.92 -1.33 -2.43; H 3.32 -2.10 -1.41; C -0.30 -2.01 0.99; H 0.51 -2.74 1.06; C -0.58 -0.99 1.93; H -0.07 -0.83 2.88; C -1.72 -0.25 1.44; H -2.20 0.59 1.94; C -2.10 -0.80 0.20; H -2.92 -0.47 -0.43; C -1.21 -1.90 -0.10; H -1.25 -2.55 -0.97; C -0.05 0.62 -1.76; O -0.10 0.98 -2.84; C 0.68 1.63 0.60; O 1.10 2.62 0.99; N 4.62 -2.47 -1.51; H 4.60 -2.82 -2.48; H 5.02 -1.53 -1.60"}], "lowest_complexes_found": [{"what": "the reactants' complex", "enthalpy_over_the_free_reactants_at_298_K_kJ_mol": {"ωB97M-V": -9.6, "PW6B95-D3(BJ)": -9.7, "PBE0-D3(BJ)": -10.1, "r²SCAN-D4": -9.4, "range": "0.7 kJ/mol, 7% of their mean size", "signs": "agree"}, "entropy_at_298_K_J_mol_K": -104.3, "parting": ["C–H 1.10 Å, order 0.97"], "forming": ["N–H 3.03 Å, order 0.00"], "charge_on_the_first_reactants_atoms_e": -0.03, "spin_on_them": 0.02}]}], "rates": {"°C": [100, 200, 300, 400], "log10_rate_constant_cm3_per_molecule_and_s": {"ωB97M-V": [-16.3, -15.8, -15.4, -15.1], "PW6B95-D3(BJ)": [-14.8, -14.6, -14.4, -14.2], "PBE0-D3(BJ)": [-14.0, -13.9, -13.8, -13.7], "r²SCAN-D4": [-13.5, -13.5, -13.4, -13.4], "range": [2.8, 2.3, 2.0, 1.7]}, "ωB97M-V_log10_chance_per_collision": [-7.1, -6.6, -6.2, -5.9], "ωB97M-V_limited_at_300_°C_by": "a saddle", "ωB97M-V_tunnelling_factor_at_the_highest_saddle": [5.4, 2.8, 2.0, 1.7]}, "run_times": ["search over shapes, conformers and spins, with the learned potential OrbMol-v2, 4 runs (3 to 22 atoms): 9 to 219 s each on 4 vCPUs (AMD EPYC).", "ωB97X-D3(BJ) relaxations and vibrations, and single points in four functionals, in PySCF, 2 runs (21 to 22 atoms): 4,046 to 11,334 s each on 8 vCPUs (AMD EPYC, Intel Xeon).", "ωB97X-D3(BJ) relaxations and vibrations, and single points in four functionals, in PySCF, 2 runs (3 to 4 atoms): 12 to 16 s each on 4 vCPUs (AMD EPYC).", "search for a reaction's path, with the learned potential OrbMol-v2, 2 runs (25 atoms): 724 to 1,529 s each on 16 vCPUs (AMD EPYC, Intel Xeon).", "ωB97X-D3(BJ) saddle search and vibrations, and single points in four functionals, in PySCF (25 atoms): 3,731 s on 16 vCPUs (AMD EPYC).", "ωB97X-D3(BJ) relaxation of a complex, its vibrations, and single points in four functionals, in PySCF (25 atoms): 4,128 s on 16 vCPUs (AMD EPYC)."]}